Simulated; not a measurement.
{"property": "local vibrational modes of a defect", "host": "rutile SnO₂", "formula": "SnO2", "defect": "N on a site of O paired with an interstitial H", "symbol": "N_O–H_i", "charge": "0", "space_group_of_the_host": "P4_2/mnm", "series": ["Local modes of an interstitial H paired with another defect, in rutile SnO₂", "Local modes of N_O–H_i in rutile SnO₂, by charge", "Local modes of N_O–H_i(0) across hosts"], "method": "Every value is calculated by DFT, and not measured, in the plane-wave PAW program VASP 6.6.1, and is in the meta-GGA r²SCAN unless it's under another method's name. The cell has 72 sites, on the lattice of r²SCAN in our DFT code, with one mean-value k-point, a cutoff of 500 eV and the PAW files H_GW, N_GW_new, O_GW_new and Sn_d. Each run began with a rough one in PBEsol. The form and spin that it starts from were the lowest at this charge in HSE06, in a search of many sites, shapes and spins in our DFT code, on an earlier build, in which this charge is stable for some Fermi levels. That leaves out states whose carrier spreads into the host's bands. Such a search misses a lower form in about 4% of cases. r²SCAN relaxed that start, and moved each light atom (H#1 and N#2) by ±0.02 Å along three axes. The other force constants began as the perfect supercell's in r²SCAN, with guessed springs for new bonds. Those that a local mode needs were then calculated, by further moves along it, until at least 95% of it lay along calculated moves. That analysis is by our own code. To compare methods, the screened hybrid HSE06 and the GGAs PBEsol and RPBE were each set to relax the defect in that cell, and to move it there along the highest of those modes, up to three (only the highest of a degenerate set), allowing for a small change in their shape. All keep that one lattice. Each method's own would change its values. A stretch's anharmonic levels solve Schrödinger's equation on r²SCAN's curve along that mode alone. That leaves out its coupling to bends, rotation and the neighbours' own motion, which matters most for H between two atoms or in a strong hydrogen bond. There is no dispersion term, spin–orbit coupling, temperature or zero-point expansion of the lattice.", "lab_check": "For modes of H, r²SCAN passed a check against 43 measured lines, mostly stretches, in Si, Ge, III–V and II–VI compounds and oxides. Taking the anharmonic fundamental where one is given, it was 3.3% off on average and 12% at worst, and its changes between defects in one host were 15% off, with the right sign in all 61 that were over 3%. Ten of those stretches have only a harmonic value, which was 5% too high on average. With the same anharmonic shifts, HSE06 was about 4% off (mostly too high), PBEsol 6% (mostly too low) and RPBE 3%. For modes of heavier atoms, r²SCAN passed a check against 45 measured lines in semiconductors, with none in an oxide. It found no mode for one. Its harmonic values of the rest were 2.0% off on average and 9% at worst, and its changes between defects in one host were 8% off, with the right sign in 269 of the 270 that were over 3%. HSE06 was about 2% off, and PBEsol and RPBE 3 to 4% too low. Over both H and heavier atoms, 45 isotope shifts were 4.6% off. Most of the measured lines were read in abstracts, reviews and tables, and no mode in a gap of the host's bands was among them.", "known_error": "In 95 defects in oxides, nitrides and other crystals with wide gaps, a cell of about twice this size changed local modes by 0.5% on average and 2.6% at most, but for one that relaxed otherwise. A 2×2×2 k-mesh changed those of about 120 defects by 0.2% on average and 3% at most. Harder PAW files at 950 eV changed 115 defects' modes by 0.5% on average and 7% at most. Moving every atom changed three defects' by at most 0.2%. A mode near a band's edge can count as local in one cell and not in another, and one can be missed if it's weakly localised, above all in a gap, or if it lies mostly on a displaced neighbour. Under 1,000 cm⁻¹ HSE06's values, which come from its forces, are now and then rough. ", "definitions": "A local mode here lies outside the perfect crystal's phonon bands (over 1% above their top, or in a gap and 2.5% clear of them), and has at least 30% of its kinetic energy on the light atoms and their neighbours. The defect's other atoms may have modes of their own, which are given apart, and only where they were calculated and lie over 2% above the bands. The point group is that of the atoms within about 3 Å of the defect, to 0.05 Å. Modes that it makes degenerate are given as one, at their mean, since the cell's shape and its k-points can split them, and can lower the point group too. Wavenumbers are harmonic unless they're called anharmonic, and are for each element's commonest isotope. Whether a mode shows in infrared absorption or Raman scattering isn't calculated. A light atom's force constants and own wavenumbers are with every other atom held, along its three principal axes, and aren't lines of a spectrum. Its quartiles are those of the wavenumbers among which its kinetic energy along that axis is shared once all atoms move. Inside the host's bands these are rough, since they rest mostly on the perfect crystal's force constants, and are no sharp lines. A small v is a vacancy.", "notes": ["The perfect host's force constants were calculated with the PAW file Sn_d_GW in place of Sn_d."], "structure_in_r²SCAN": {"shape": "One H lies between the sites, with 1 N at 1.02 Å, 3 O at 2.15 to 2.35 Å and 3 Sn at 2.37 to 2.49 Å. One N lies on a 3-fold site of O, with 1 H at 1.02 Å, 3 Sn at 2.10 to 2.11 Å and 1 O at 2.69 Å. Those two atoms are 1.02 Å apart.", "point_group": "Cs", "atoms_Å": {"H#1": "0.000 0.000 0.000", "N#2": "0.660 -0.782 0.001", "Sn#3": "2.312 0.508 0.001", "Sn#4": "-0.151 -1.891 -1.606", "Sn#5": "-0.151 -1.891 1.608", "O#6": "-1.024 1.886 0.001"}, "largest_force_left_eV/Å": 0.008}, "electrons_in_r²SCAN": {"net_spin_μB": 0, "least_gap_within_one_spin_at_the_k_point_eV": 3.12, "energies_of_other_net_spins_above_it_unrelaxed_eV": {"2 μB": 3.09}}, "top_of_the_host's_phonon_bands_in_r²SCAN": "774 cm⁻¹, from the force constants of a perfect cell of 120 sites. Those lack the long-range field of the longest longitudinal optical waves, which may lie higher, or in a gap. Without that field a gap among the optical bands can also close, and a mode in it then isn't listed.", "local_modes": [{"r²SCAN_wavenumber_cm⁻¹": 3371, "degeneracy": 1, "lies": "336% above the host's phonon bands", "motion": "It mainly stretches N#2–H#1.", "shares_of_its_kinetic_energy": {"H#1": 0.94, "N#2": 0.06}, "moves_for_a_longest_of_1": {"H#1": "-0.66 0.75 0.00", "N#2": "0.04 -0.05 0.00"}, "changes_of_bonds_with_those_moves": {"H#1–N#2": 1.07}, "direction_of_H#1's_move": "90° from the c axis", "isotopes_in_r²SCAN": [{"change": "D in place of H at H#1", "wavenumber_cm⁻¹": 2459, "shift_cm⁻¹": -912.5, "ratio_of_H's_to_D's": 1.371}, {"change": "¹⁵N in place of ¹⁴N at N#2", "wavenumber_cm⁻¹": 3364, "shift_cm⁻¹": -7.0}], "anharmonic_in_r²SCAN": {"fundamental_cm⁻¹": 3216, "change_from_the_harmonic_%": -4.6, "first_overtone_cm⁻¹": 6270, "fundamental_with_D_cm⁻¹": 2377, "ratio_of_H's_to_D's": 1.353, "change_in_N#2–H#1_in_Å_and_energy_in_eV": ["-0.262 2.581", "-0.131 0.457", "0.000 0.000", "0.131 0.257", "0.262 0.793", "0.394 1.389"]}, "by_method_cm⁻¹": {"r²SCAN": 3371, "HSE06": 3419, "PBEsol": 3203, "RPBE": 3291}, "methods'_range_as_%_of_their_mean": 6.5}, {"r²SCAN_wavenumber_cm⁻¹": 1222, "degeneracy": 1, "lies": "58% above the host's phonon bands", "motion": "H#1 moves across its bond to N#2: a bend, or wag.", "shares_of_its_kinetic_energy": {"H#1": 0.95, "N#2": 0.04}, "moves_for_a_longest_of_1": {"H#1": "0.76 0.65 0.00", "N#2": "-0.04 -0.04 0.00"}, "direction_of_H#1's_move": "90° from the c axis", "isotopes_in_r²SCAN": [{"change": "D in place of H at H#1", "wavenumber_cm⁻¹": 901, "shift_cm⁻¹": -321.5, "ratio_of_H's_to_D's": 1.357}, {"change": "¹⁵N in place of ¹⁴N at N#2", "wavenumber_cm⁻¹": 1220, "shift_cm⁻¹": -1.6}], "by_method_cm⁻¹": {"r²SCAN": 1222, "HSE06": 1223, "PBEsol": 1183, "RPBE": 1196}, "methods'_range_as_%_of_their_mean": 3.4}, {"r²SCAN_wavenumber_cm⁻¹": 961, "degeneracy": 1, "lies": "24% above the host's phonon bands", "motion": "H#1 moves across its bond to N#2: a bend, or wag.", "shares_of_its_kinetic_energy": {"H#1": 0.89, "N#2": 0.1}, "moves_for_a_longest_of_1": {"H#1": "0.00 0.00 1.00", "N#2": "0.00 0.00 -0.09"}, "direction_of_H#1's_move": "0° from the c axis", "isotopes_in_r²SCAN": [{"change": "D in place of H at H#1", "no_value": "It then mixes with other modes, or no longer counts as local."}, {"change": "¹⁵N in place of ¹⁴N at N#2", "wavenumber_cm⁻¹": 958, "shift_cm⁻¹": -3.1}], "by_method_cm⁻¹": {"r²SCAN": 961, "HSE06": 976, "PBEsol": 932, "RPBE": 955}, "methods'_range_as_%_of_their_mean": 4.6}, {"r²SCAN_wavenumber_cm⁻¹": 417, "degeneracy": 1, "lies": "in the gap between the host's phonon bands, from 390 to 452 cm⁻¹", "shares_of_its_kinetic_energy": {"N#2": 0.61, "H#1": 0.04, "Sn#5": 0.03, "Sn#4": 0.03, "Sn#3": 0.02}, "moves_for_a_longest_of_1": {"H#1": "-0.53 0.81 0.00", "N#2": "-0.70 0.72 0.00", "Sn#3": "0.07 0.01 0.00", "Sn#4": "0.02 -0.06 -0.03", "Sn#5": "0.02 -0.06 0.03", "O#6": "0.08 -0.07 0.01"}, "changes_of_bonds_with_those_moves": {"N#2–Sn#3": 0.16, "N#2–Sn#5": 0.16, "N#2–Sn#4": 0.16}, "direction_of_N#2's_move": "90° from the c axis", "isotopes_in_r²SCAN": [{"change": "D in place of H at H#1", "wavenumber_cm⁻¹": 409, "shift_cm⁻¹": -8.3, "ratio_of_H's_to_D's": 1.02}, {"change": "¹⁵N in place of ¹⁴N at N#2", "wavenumber_cm⁻¹": 409, "shift_cm⁻¹": -8.6}]}], "light_atoms_in_r²SCAN": [{"atom": "H#1", "neighbours_Å": {"N#2": 1.024}, "nearest_N_O_or_F_that_it_faces": "O#6, at 2.15 Å from it and 3.16 Å from N#2, with an angle of 168° at the H", "principal_axes": [{"axis": "-0.66 0.75 0.00", "force_constant_eV/Å²": 39.5, "own_wavenumber_cm⁻¹": 3266, "quartiles_cm⁻¹": [3370, 3370, 3370]}, {"axis": "0.75 0.66 0.00", "force_constant_eV/Å²": 5.35, "own_wavenumber_cm⁻¹": 1202, "quartiles_cm⁻¹": [1220, 1220, 1220]}, {"axis": "0.00 0.00 1.00", "force_constant_eV/Å²": 3.16, "own_wavenumber_cm⁻¹": 924, "quartiles_cm⁻¹": [960, 960, 960]}], "harmonic_zero_point_energy_saved_by_D_meV": 95}, {"atom": "N#2", "neighbours_Å": {"H#1": 1.024, "Sn#3": 2.096, "Sn#5": 2.114, "Sn#4": 2.114}, "principal_axes": [{"axis": "-0.58 0.81 0.00", "force_constant_eV/Å²": 44.7, "own_wavenumber_cm⁻¹": 932, "quartiles_cm⁻¹": [420, 420, 420]}, {"axis": "0.81 0.58 0.00", "force_constant_eV/Å²": 27.3, "own_wavenumber_cm⁻¹": 728, "quartiles_cm⁻¹": [650, 740, 770]}, {"axis": "0.00 0.00 1.00", "force_constant_eV/Å²": 18.7, "own_wavenumber_cm⁻¹": 602, "quartiles_cm⁻¹": [540, 570, 600]}]}], "bonds_by_method_Å": {"H#1–N#2": {"r²SCAN": 1.024, "HSE06": 1.022, "PBEsol": 1.04, "RPBE": 1.03}, "H#1···O#6": {"r²SCAN": 2.146, "HSE06": 2.161, "PBEsol": 2.058, "RPBE": 2.029}}, "host_crystal": {"primitive_cell_Å": ["0.0000 0.0000 3.2007", "4.7596 0.0000 0.0000", "0.0000 4.7596 0.0000"], "supercell_matrices": {"72 sites": [[-3, 0, 0], [1, -2, 0], [0, 1, 2]]}}, "run_times": ["r²SCAN relaxation, force constants and local modes, in VASP, in the small cell (73 atoms): 3,776 s on 16 vCPUs (AMD EPYC).", "HSE06 relaxation and displacements, in VASP, in the small cell (73 atoms): 2,004 s on 32 vCPUs (AMD EPYC).", "PBEsol relaxation and displacements, in VASP, in the small cell (73 atoms): 335 s on 16 vCPUs (AMD EPYC).", "RPBE relaxation and displacements, in VASP, in the small cell (73 atoms): 577 s on 16 vCPUs (AMD EPYC).", "r²SCAN single point at another spin, in VASP, in the small cell (73 atoms): 159 s on 16 vCPUs (AMD EPYC)."]}